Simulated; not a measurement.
{"series": "Ru at the Σ3 (112)[1-10] symmetric tilt boundary of fcc metals", "what_changes": "the host", "about": "These values are gathered from the members' own records, and the series may have further members that aren't given here. A pair of members is compared in the methods that have both. The methods disagree on it if two put it in opposite orders, each by more than any stated margin, and it's otherwise too close to tell if one is within that margin. Signs are counted likewise. A percentage is null where the mean size is within the margin. Agreement between methods doesn't show that they're right.", "quantities": [{"quantity": "segregation energy, in eV: the guest's lowest form at the boundary less its lowest in the bulk, so negative where it's bound", "methods_and_checks": ["r²SCAN relaxations, from a learned potential's search, with the other methods as single points on those structures, scaled to their own lattices. They're at 0 K, with one guest in a small periodic cell. In our tests on 14 cases in metals, twice the area moved the lowest segregation energy by 0.04 eV on average (6% of the mean size, and at most 0.20 eV), and the change in the work of separation by 0.05 eV on average (5% of the mean size, and at most 0.39 eV). Harder searches on other potentials found a form over 0.05 eV lower, in the bulk or at the boundary, in none of 40 random cases, and on the faces in 1 of 40. This sort missed its lab check, of segregation energies in metals. Differences between guests' enthalpies in one metal were off by 0.43 eV, or 139% of their measured size. The median of three of our higher-energy boundaries stood for a polycrystal. Ours is the lowest site's energy at 0 K, while a measurement is made hot, and averages over many sites."], "members": [{"member": "Cu", "r²SCAN": -0.08, "PBEsol": -0.08, "RPBE": -0.03}, {"member": "Rh", "r²SCAN": -0.02, "PBEsol": -0.02, "RPBE": -0.02}, {"member": "Ir", "r²SCAN": 0.02, "PBEsol": 0.01, "RPBE": 0.01}], "agreement": {"margin": 0.05, "all methods": {"on_each_member's_sign": {"agree": 0, "disagree": 0, "too_close_to_tell": 3}, "on_each_pair's_order": {"agree": 0, "disagree": 0, "too_close_to_tell": 3}}, "PBEsol against r²SCAN": {"on_each_member's_sign": {"agree": 1, "disagree": 0, "too_close_to_tell": 2}, "on_each_pair's_order": {"agree": 2, "disagree": 0, "too_close_to_tell": 1}, "mean_difference": -0.00333, "mean_absolute_difference_as_percent_of_the_mean_size": null, "mean_absolute_difference_in_changes_between_members_as_percent_of_their_mean_size": 10.0}, "RPBE against r²SCAN": {"on_each_member's_sign": {"agree": 0, "disagree": 0, "too_close_to_tell": 3}, "on_each_pair's_order": {"agree": 0, "disagree": 0, "too_close_to_tell": 3}, "mean_difference": 0.0133, "mean_absolute_difference_as_percent_of_the_mean_size": null, "mean_absolute_difference_in_changes_between_members_as_percent_of_their_mean_size": 60.0}}}, {"quantity": "change in the ideal work of separation, in eV for each guest, when the boundary is parted into two free faces, with the guest in its lowest form on or just under either face", "methods_and_checks": ["r²SCAN relaxations, from a learned potential's search, with the other methods as single points on those structures, scaled to their own lattices. They're at 0 K, with one guest in a small periodic cell. In our tests on 14 cases in metals, twice the area moved the lowest segregation energy by 0.04 eV on average (6% of the mean size, and at most 0.20 eV), and the change in the work of separation by 0.05 eV on average (5% of the mean size, and at most 0.39 eV). Harder searches on other potentials found a form over 0.05 eV lower, in the bulk or at the boundary, in none of 40 random cases, and on the faces in 1 of 40. This sort passed its lab check, of the sign of a guest's effect on cohesion in metals. Most of those measurements are loose, and the size of the change is unchecked."], "members": [{"member": "Cu", "r²SCAN": 0.11, "PBEsol": 0.11, "RPBE": 0.05}, {"member": "Rh", "r²SCAN": -0.03, "PBEsol": -0.03, "RPBE": -0.03}, {"member": "Ir", "r²SCAN": -0.07, "PBEsol": -0.05, "RPBE": -0.06}], "agreement": {"margin": 0.05, "all methods": {"on_each_member's_sign": {"agree": 0, "disagree": 0, "too_close_to_tell": 3}, "on_each_pair's_order": {"agree": 2, "disagree": 0, "too_close_to_tell": 1}}, "PBEsol against r²SCAN": {"on_each_member's_sign": {"agree": 1, "disagree": 0, "too_close_to_tell": 2}, "on_each_pair's_order": {"agree": 2, "disagree": 0, "too_close_to_tell": 1}, "mean_difference": 0.00667, "mean_absolute_difference_as_percent_of_the_mean_size": 9.5, "mean_absolute_difference_in_changes_between_members_as_percent_of_their_mean_size": 11.1}, "RPBE against r²SCAN": {"on_each_member's_sign": {"agree": 1, "disagree": 0, "too_close_to_tell": 2}, "on_each_pair's_order": {"agree": 2, "disagree": 0, "too_close_to_tell": 1}, "mean_difference": -0.0167, "mean_absolute_difference_as_percent_of_the_mean_size": 33.3, "mean_absolute_difference_in_changes_between_members_as_percent_of_their_mean_size": 38.9}}}]}